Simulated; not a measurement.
{"property": "nucleation of a metal on a surface: a small cluster, flat against heaped", "metal": "Co", "atoms": 3, "substrate": "bare rutile TiO₂(110)", "series": ["Co clusters on bare rutile TiO₂(110), by the number of atoms", "Clusters of 3 atoms on bare rutile TiO₂(110), by the metal", "Clusters of 3 Co atoms, by the substrate"], "slab": "The slab was cut from the bulk crystal, with 3 trilayers, of which the lowest is held. Its back has split water, which stands in for the crystal below. Its cell has 126 atoms. Binding on this face swings with the number of layers. The slab's highest filled level lies in its lower half, about 0.3 eV inside the upper half's gap.", "method": "Plane-wave PAW DFT, with a dipole correction, a 2×2 k-mesh and 0.03 eV of Gaussian smearing, from which the energies are extrapolated to none. r²SCAN+rVV10 (cutoff 570 eV) chose the structures. PBEsol (510 eV) and rev-vdW-DF2 (510 eV) relaxed those again wherever they give a value, with no wider search. All are on r²SCAN+rVV10's lattice. In the DFT code each final energy had a search for lower electronic states with collinear spins, which doesn't try every magnetic order. There is no spin–orbit, zero-point or thermal term, and no vibrations were calculated. The free atom is in each method's lowest state, which needn't be the real atom's.", "search": "The learned potentials PET-MAD-S v1.6.0 and PET-OMat-S v1.0.0 (with D3) and a third one relaxed 434 random, grown and altered starts, some of them as deep as the lone adatom, and any that split or came within 4.3 Å of its periodic image was dropped. r²SCAN+rVV10 at 450 eV on a 1×1 k-mesh shifted off Γ began to relax 21 of their low structures, and went on with 9, of which 5 had the full settings. A potential also chose some of the relaxations' steps, but every structure here ends on DFT's own forces (at most 0.06 eV/Å, or 0.08 in the other relaxed methods). The lone adatom was relaxed from a structure that another search had found.", "definitions": "A cluster is heaped if an atom sits on top of others, or stands over 1.2 Å above one and clearly further from the slab, so an upright one counts. Any other is called flat, and can be tilted, puckered or even three-dimensional. Either may be a saddle. One under which a bond of the slab has parted counts apart, as reacted. Reactions, alloying and defects weren't searched for. But for their difference, the energies are of the lower of flat and heaped, and a positive binding is a gain.", "known_errors": "This method missed our own marks against measurements. In r²SCAN+rVV10, dimers' binding on metals had a median error of 47% (0.09 eV; always guessing the measured median gives 34%), too strong in 6 of 14, with the right sign in 10 of 11 changes over 0.1 eV. Lone atoms' binding, nearly all on metals, had a median error of 26% (0.53 eV; always guessing the measured median gives 15%), too strong in 21 of 26, with the right sign in 48 of 62 changes over 0.1 eV. Whether the flat cluster of six is the lower gave the observed wetting in 50 of 59 pairs, and wrongly said 'wets' in 9 and 'does not wet' in 0, while guessing that metals alone are wetted gets 50. No nitride, silica or passivated face was among these. A search of twice the effort from another seed, on 25 random pairs of this sort, ended over 0.1 eV lower for 8 of 129 structures and as much higher for 1 (by at most 1.2 eV, or 11% of that one's binding against free atoms). It found 6 forms that the first hadn't, and missed 3. With a denser mesh (and a metal one layer thicker) or a wider sheet, the binding per atom of 12 clusters of four against free atoms moved by at most 0.09 eV (2%). Heaped less flat moved by at most 0.11 eV (10% of its mean size), but for one case whose new search missed the lowest heap, by 2.0 eV.", "doubts": ["Some of these results are doubtful; see the notes after them."], "energies_eV": {"heaped less flat, for the whole cluster (positive if flat is lower)": {"r²SCAN+rVV10": 0.77, "PBEsol": 1.01}, "binding per atom, against lone adatoms": {"r²SCAN+rVV10": -0.13, "PBEsol": -0.19}, "binding of the last atom, against a lone adatom": {"r²SCAN+rVV10": -0.16, "PBEsol": -0.32}, "energy per atom over the bulk metal": {"r²SCAN+rVV10": 1.65, "PBEsol": 1.94}, "binding per atom, against free atoms": {"r²SCAN+rVV10": 3.24, "PBEsol": 3.88}}, "agreement_on_the_sign": {"heaped less flat, for the whole cluster (positive if flat is lower)": "all 2 methods agree", "binding per atom, against lone adatoms": "all 2 methods agree"}, "structures_in_r²SCAN+rVV10": {"surface_cell_ang": [[10.97, 0.0], [3.31, 10.46]], "flat": {"shape": "planar", "raised_atoms": 0, "distances_between_neighbours_ang": [3.0, 3.26], "each_atom's_nearest_in_the_slab_ang": ["O 1.99, O 1.99, O 2.10, O 2.10, O 2.16, O 2.17", "O 1.98, O 1.98, O 2.09, O 2.13, O 2.14, O 2.20", "O 1.97, O 1.98, O 2.13, O 2.13, O 2.17, O 2.18"], "heights_over_the_clean_slab's_highest_atom_but_H_ang": [-2.67, -2.7, -2.69], "largest_move_of_a_slab_atom_but_H_ang": 0.44, "bader_charge_e": 2.91, "atoms'_Hirshfeld_moments_muB": [2.0, -1.9, 1.9], "moment_of_the_cell_muB": -0.2, "work_function_eV": 4.95, "binding_within_the_cluster_lifted_off_and_frozen_eV": 1.86, "binding_of_that_frozen_cluster_to_the_slab_eV": 7.86, "distance_to_its_periodic_image_ang": 6.8, "atoms_from_its_middle_ang": ["Co 1.48 -0.26 0.02", "Co -0.95 -2.02 -0.01", "Co -0.54 2.29 0.00"], "nearest_slab_atoms_ang": ["O -0.32 2.06 -1.95", "O -0.74 -2.35 1.92", "O -0.76 2.66 1.93", "O -1.16 -1.75 -1.96", "O 1.20 -0.01 -1.93", "O 1.66 -0.62 1.97", "O -2.98 -1.59 0.22", "O 1.53 1.82 0.24", "O 3.48 -0.69 -0.49", "O -2.57 2.72 -0.48", "O -1.17 -4.09 -0.46", "O 1.13 -2.34 -0.45", "O -0.63 0.13 0.30", "O -0.30 4.39 -0.47", "Ti 3.59 -0.74 1.35", "Ti -2.03 -0.67 1.91", "Ti -2.69 2.79 1.35", "Ti 1.19 -2.49 1.42", "Ti 0.45 1.02 2.06", "Ti -1.19 -4.23 1.38", "Ti -0.02 -3.47 -2.00", "Ti 2.42 -1.68 -1.99", "Ti -0.28 4.53 1.36", "Ti -1.48 3.76 -2.02", "Ti -3.16 -1.57 -1.73", "Ti -0.77 0.15 -1.94", "Ti 1.67 1.94 -1.86", "O 3.10 -2.59 1.60", "O 0.72 -4.34 1.61", "O -2.20 4.63 1.61", "O 4.03 1.13 1.64"]}, "heaped": {"shape": "planar", "raised_atoms": 1, "distances_between_neighbours_ang": [2.27, 2.27], "each_atom's_nearest_in_the_slab_ang": ["O 2.01, O 2.04, O 2.04", "O 3.62", "O 2.01, O 2.04, O 2.04"], "heights_over_the_clean_slab's_highest_atom_but_H_ang": [0.64, 2.09, 0.64], "largest_move_of_a_slab_atom_but_H_ang": 0.28, "bader_charge_e": 1.26, "atoms'_Hirshfeld_moments_muB": [2.0, 2.3, 2.0], "moment_of_the_cell_muB": 5.5, "work_function_eV": 4.24, "binding_within_the_cluster_lifted_off_and_frozen_eV": 3.86, "binding_of_that_frozen_cluster_to_the_slab_eV": 5.09, "distance_to_its_periodic_image_ang": 9.3, "atoms_from_its_middle_ang": ["Co -1.04 1.41 -0.48", "Co 0.01 0.01 0.97", "Co 1.03 -1.41 -0.49"], "nearest_slab_atoms_ang": ["O -0.74 1.00 -2.43", "O 0.73 -1.01 -2.44", "O -2.96 1.63 -1.12", "O 2.95 -1.64 -1.13", "O 0.66 -3.31 -1.13", "O -0.67 3.31 -1.12", "Ti 1.97 -2.70 -2.45", "Ti -1.98 2.69 -2.45", "Ti 1.20 0.88 -2.54", "Ti -1.21 -0.89 -2.54"]}}, "lone_adatom": {"binding_against_the_free_atom_eV": {"r²SCAN+rVV10": 3.37, "PBEsol": 4.08, "rev-vdW-DF2": 3.29}, "in_r²SCAN+rVV10": {"each_atom's_nearest_in_the_slab_ang": ["O 1.97, O 1.97, O 2.11, O 2.11, O 2.12, O 2.12"], "heights_over_the_clean_slab's_highest_atom_but_H_ang": [-2.76], "largest_move_of_a_slab_atom_but_H_ang": 0.29, "bader_charge_e": 0.99, "atoms'_Hirshfeld_moments_muB": [1.9], "moment_of_the_cell_muB": 2.0, "work_function_eV": 5.12}}, "free_atom's_unpaired_electrons": {"r²SCAN+rVV10": 3.0, "PBEsol": 3.0, "rev-vdW-DF2": 3.0, "HSE06+D3(BJ)": 3.0}, "bulk_metal_cohesive_energy_eV": {"r²SCAN+rVV10": 4.89, "PBEsol": 5.82, "rev-vdW-DF2": 5.17}, "fcc_Co_over_the_hcp_that_is_the_reference_eV": {"r²SCAN+rVV10": -0.04, "PBEsol": 0.02, "rev-vdW-DF2": 0.02}, "clean_slab_in_r²SCAN+rVV10": {"band_edges_from_the_vacuum_on_a_2x2_mesh_through_Gamma_eV": [-7.53, -5.3]}, "other_runs": "Those of the lone adatom, the clean slab and the other references are in this pair's record of two atoms, and each smaller cluster's in its own.", "notes_on_the_results": {"doubts": ["The lone adatom lies 2.8 Å below the slab's highest atom but H, and so in the surface or a hollow of it.", "An atom of the flat cluster of 2 lies 2.7 Å below the slab's highest atom but H, and so in the surface or a hollow of it.", "An atom of the flat cluster lies 2.7 Å below the slab's highest atom but H, and so in the surface or a hollow of it.", "The cluster that the energies use lies wholly beneath the slab's top layer, so they say nothing of how the metal binds to this surface or wets it.", "The flat cluster lies down in the surface or beneath it, and the heaped one higher, so heaped less flat compares two places, and isn't a preference of shape.", "No energy in HSE06+D3(BJ) is given that would use r²SCAN+rVV10's flat cluster of 2. ", "No energy in rev-vdW-DF2 is given that would use r²SCAN+rVV10's flat cluster of 3. ", "The program questioned the state or energy of the lone adatom in HSE06+D3(BJ) (changed_filling, excitonic_instability)."]}, "run_times": ["relaxations with a learned potential, and not DFT, 4 runs (129 atoms): 1 to 20 s each on one shared H100.", "search for a cluster's structures on the learned potential PET-MAD-S v1.6.0 (129 atoms): 876 s on 8 vCPUs (AMD EPYC).", "search for a cluster's structures on the learned potential PET-OMat-S v1.0.0 (129 atoms): 744 s on 8 vCPUs (AMD EPYC).", "r²SCAN+rVV10 points of a first look at a cluster, in the DFT code, 10 runs (129 atoms): 181 to 1,075 s each on 8 vCPUs (AMD EPYC, Intel Xeon).", "r²SCAN+rVV10 points of a first look at a cluster (first steps chosen on PET-MAD-S v1.6.0, corrected to them), in the DFT code, 3 runs (129 atoms): 170 to 469 s each on 8 vCPUs (AMD EPYC, Intel Xeon).", "r²SCAN+rVV10 points of a first look at a cluster (first steps chosen on PET-OMat-S v1.0.0, corrected to them), in the DFT code, 4 runs (129 atoms): 295 to 618 s each on 8 vCPUs (AMD EPYC, Intel Xeon).", "r²SCAN+rVV10 points that relax a cluster (first steps chosen on PET-MAD-S v1.6.0, corrected to them), in the DFT code, 2 runs (129 atoms): 352 to 500 s each on 8 vCPUs (AMD EPYC).", "r²SCAN+rVV10 points that relax a cluster, in the DFT code, 3 runs (129 atoms): 690 to 3,244 s each on 8 vCPUs (AMD EPYC, AMD EPYC 9755).", "r²SCAN+rVV10 points that relax a cluster (first steps chosen on PET-OMat-S v1.0.0, corrected to them), in the DFT code, 2 runs (129 atoms): 518 to 1,226 s each on 8 vCPUs (AMD EPYC, AMD EPYC 9755).", "r²SCAN+rVV10 points that relax a cluster, with the search for lower states (first steps chosen on PET-MAD-S v1.6.0, corrected to them), in the DFT code (129 atoms): 2,020 s on 16 vCPUs (AMD EPYC).", "r²SCAN+rVV10 points that relax a cluster, with the search for lower states (first steps chosen on PET-OMat-S v1.0.0, corrected to them), in the DFT code (129 atoms): 1,732 s on 16 vCPUs (AMD EPYC).", "r²SCAN+rVV10 points that relax a cluster, with the search for lower states, in the DFT code (129 atoms): 2,623 s on 16 vCPUs (AMD EPYC).", "search for a cluster's structures at the lone adatom's depth, on the learned potential PET-MAD-S v1.6.0 (129 atoms): 153 s on 16 vCPUs (Intel Xeon).", "search for a cluster's structures at the lone adatom's depth, on the learned potential PET-OMat-S v1.0.0 (129 atoms): 92 s on 16 vCPUs (Intel Xeon).", "r²SCAN+rVV10 points of a first look at a cluster (first steps chosen on PET-MAD-S v1.6.0, corrected to them), in the DFT code, 2 runs (129 atoms): 26 to 32 s each on one H100.", "r²SCAN+rVV10 points of a first look at a cluster (first steps chosen on PET-OMat-S v1.0.0, corrected to them), in the DFT code, 2 runs (129 atoms): 20 to 24 s each on one H100.", "r²SCAN+rVV10 points that relax a cluster (first steps chosen on PET-OMat-S v1.0.0, corrected to them), in the DFT code, 2 runs (129 atoms): 21 to 38 s each on one H100.", "r²SCAN+rVV10 points that relax a cluster, with the search for lower states (first steps chosen on PET-OMat-S v1.0.0, corrected to them), in the DFT code, 2 runs (129 atoms): 44 to 170 s each on one H100.", "PBEsol points that relax a cluster, with the search for lower states (first steps chosen on PET-OMat-S v1.0.0, corrected to them), in the DFT code (129 atoms): 53 s on one H100.", "rev-vdW-DF2 points that relax a cluster, with the search for lower states (first steps chosen on PET-OMat-S v1.0.0, corrected to them), in the DFT code (129 atoms): 54 s on one H100.", "r²SCAN+rVV10 single points of a cluster lifted off its slab, with the search for lower states, in the DFT code (3 atoms): 42 s on one H100.", "PBEsol points that relax a cluster, with the search for lower states (first steps chosen on PET-OMat-S v1.0.0, corrected to them), in the DFT code (129 atoms): 2,846 s on 16 vCPUs (Intel Xeon).", "rev-vdW-DF2 points that relax a cluster, with the search for lower states (first steps chosen on PET-OMat-S v1.0.0, corrected to them), in the DFT code (129 atoms): 1,963 s on 16 vCPUs (AMD EPYC).", "r²SCAN+rVV10 single points of a cluster lifted off its slab, with the search for lower states, in the DFT code (3 atoms): 768 s on 8 vCPUs (AMD EPYC 9755)."]}